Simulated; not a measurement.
{"reaction": "MoBr4 + SiF2 → Mo(SiBrF2)Br3", "what": "Insertion in the gas: SiF2 inserts into the Mo–Br bond.", "about": "One reaction of two uncharged molecules in the gas. The first is a precursor for atomic layer or chemical vapour deposition, a fragment of one or the product of its earlier exchanges, and the other a co-reactant, etchant, by-product or radical that it may meet. Such reactions run where doses overlap, and are only analogues of those on a surface. The reaction was listed by rule, so the same pair may react faster in another way, and its molecules may never have been made. Each is taken as a monomer, though some, such as BH3 and many of Al's, dimerise. Formulas show which atoms are joined, and no multiple bonds.", "method": {"program": "PySCF 2.15.1, in Gaussian basis sets with density fitting. Elements beyond Kr have scalar-relativistic core potentials, and lighter ones no relativity.", "search": "The learned potential OrbMol-v2 searched each molecule's shapes, conformers and spins. It sought the path from random guesses with the bonds half made, and by drawing the free molecules together, and followed each saddle down on both sides. Isomers of one complex are taken to interconvert freely.", "structures": "The lowest few forms of each molecule and the lowest path's saddles were relaxed in ωB97X-D3(BJ), in def2-TZVP with def2-SVP on C and H. So were that path's intermediates, and the reactants' complex and the deepest one where the potential binds them by over 34 kJ/mol, in one whole spin. That functional also gave the harmonic vibrations (by finite differences), the dipoles, the Mayer bond orders and the Hirshfeld charges, whose free atoms are spherical, spin-restricted Hartree–Fock ones.", "energies": "Single points on those structures in def2-TZVPD, with no counterpoise correction. ωB97M-V is the main method, and each molecule has the spin that is lowest in it. Open shells are unrestricted, and so is a singlet saddle, pair's complex or molecule with a partly filled d shell, where ωB97X-D3(BJ) finds that lower. Those states were tested for stability only in that functional, from which the others start. The d⁰ molecules of Cr, Ru and Os were tested too, unless a doubt says otherwise, but are taken as open shells only where all four functionals prefer that by 8 kJ/mol or more, since exact exchange favours it. Other singlet molecules are restricted and untested. r²SCAN has no exact exchange, and usually puts barriers too low. Spin–orbit coupling is left out, but for the levels of free O, OH and halogen atoms, which are from separate first-order PBE0 runs in our DFT code.", "thermal_terms": "Ideal gases at 1 bar, of rigid rotors with unscaled harmonic vibrations, each in one conformer. The entropy of modes under about 100 cm⁻¹ is damped by Grimme's formula. All the methods share these terms.", "rates": "Transition-state theory from the free reactants over each saddle, with Eckart's tunnelling. That is in series with their meeting, as hard spheres 5 Å across, and with the products' parting, by detailed balance with such a meeting (or for a single product, with its falling apart at kT/h). They're forward rates, in the limit of high pressure, with any complex in a steady state. An error of 10 kJ/mol changes one eightfold at 300 °C. The shared entropies' error can be tenfold too, and isn't in the spread."}, "known_errors": ["Against measurements on small molecules, ωB97M-V missed three of our five marks. Its reaction enthalpies are off by 7 kJ/mol on average (8%) in 27 cases with no transition metal, which passed, and by 20 (24%) in 14 with one, which missed. Its 16 rates of abstraction are off threefold on average, which passed. Its 12 other rates are off twentyfold, and their changes between like cases by 106%, which missed. The worst are its only two of transition metals: Ti(NMe2)4 with NH3 is ten million times too slow, for no known reason, and Fe(CO)4 with H2, which changes spin, 20,000 times too fast. Its 20 activation energies are off by 7 kJ/mol (42%), which missed. In that order CCSD(T), which lacks that Ti case, is off by 6%, 16%, elevenfold, eightfold and 21%. Four more cases have no calculated rate. Nearly all the rates are of silanes and germanes, and none is of Mo, W, Ru, Rh or Ir, nor of an exchange between centres, a silylation, an addition to an oxo or a transfer of O.", "In 47 random cases with a rate, most of them small, a separate search from other random starts gave one over ten times higher in 1 (2%), by 300,000 times, and over ten times lower in 2.", "DFT refines only the potential's lowest saddle for a stage, unless that fails. "], "molecules": {"MoBr4": {"spin": "triplet", "other_spins_over_it_kJ_mol": {"singlet, as one determinant that mixes spins (⟨S²⟩ is 1.00 in ωB97M-V), so the pure spin's gap can be twice this": {"ωB97M-V": 33.7, "PW6B95-D3(BJ)": 31.6, "PBE0-D3(BJ)": 34.6, "r²SCAN-D4": 41.5}}, "reacting_bonds": ["Mo–Br 2.36 Å, order 1.17"], "charges_e": ["Mo +0.49"], "dipole_D": 0.0, "symmetry_number": 12}, "SiF2": {"spin": "singlet", "dipole_D": 1.09, "symmetry_number": 2}, "Mo(SiBrF2)Br3": {"spin": "triplet", "other_spins_over_it_kJ_mol": {"singlet, as one determinant that mixes spins (⟨S²⟩ is 1.00 in ωB97M-V), so the pure spin's gap can be twice this": {"ωB97M-V": 37.1, "PW6B95-D3(BJ)": 31.5, "PBE0-D3(BJ)": 33.8, "r²SCAN-D4": 36.1}}, "reacting_bonds": ["Mo–Si 2.43 Å, order 1.03", "Si–Br 2.20 Å, order 1.17"], "charges_e": ["Mo +0.41", "Si +0.29"], "dipole_D": 2.75, "symmetry_number": 1}}, "the_parted_bond_in_the_product": "Mo–Br 3.81 Å, order 0.07", "reaction_enthalpy_at_298_K_kJ_mol": {"ωB97M-V": -131.6, "PW6B95-D3(BJ)": -133.0, "PBE0-D3(BJ)": -148.8, "r²SCAN-D4": -149.8, "range": "18.2 kJ/mol, 13% of their mean size", "signs": "agree"}, "of_which_zero_point_kJ_mol": 7.5, "reaction_entropy_at_298_K_J_mol_K": -158.6, "ωB97M-V_reaction_free_energy_at_1_bar_kJ_mol": {"100 °C": -71.7, "200 °C": -55.1, "300 °C": -38.5, "400 °C": -22.0}, "paths": [{"whole_spin": "triplet", "tries": 192, "path": "The lowest found. A lower one may exist.", "stages": [{"no_barrier": "On the potential the free reactants can fall together into an intermediate with both the old and the new bonds with no barrier. ωB97X-D3(BJ) single points at 21 places on that approach, from -16 to -113 kJ/mol over those molecules in their lowest spins, show none over 4 kJ/mol, though one between two of them wouldn't show, and that functional and basis tend to bind more than ωB97M-V does."}, {"saddle_between": "an intermediate with both the old and the new bonds and the product, by descents in DFT", "imaginary_mode_cm-1": "22i", "enthalpy_over_the_free_reactants_at_298_K_kJ_mol": {"ωB97M-V": -61.4, "PW6B95-D3(BJ)": -71.4, "PBE0-D3(BJ)": -82.3, "r²SCAN-D4": -80.4, "range": "20.9 kJ/mol, 28% of their mean size", "signs": "agree"}, "of_which_zero_point_kJ_mol": 6.0, "entropy_at_298_K_J_mol_K": -162.5, "parting": ["Mo–Br 2.57 Å, order 0.68"], "forming": ["Mo–Si 2.41 Å, order 0.94", "Si–Br 2.37 Å, order 0.73"], "charge_on_the_first_reactants_atoms_e": -0.01, "spin_on_them": 1.92, "structure_Å": "Mo 0.00 0.00 0.00; Br -0.61 -0.36 2.27; Br -1.74 1.23 -1.18; Br 2.04 1.22 -0.05; Br -0.28 -1.93 -1.68; F 0.96 -3.33 0.93; Si 1.29 -2.03 0.10; F 2.71 -2.30 -0.55"}], "lowest_complexes_found": [{"what": "an intermediate with both the old and the new bonds", "enthalpy_over_the_free_reactants_at_298_K_kJ_mol": {"ωB97M-V": -58.9, "PW6B95-D3(BJ)": -69.2, "PBE0-D3(BJ)": -80.1, "r²SCAN-D4": -78.3, "range": "21.2 kJ/mol, 30% of their mean size", "signs": "agree"}, "entropy_at_298_K_J_mol_K": -150.2, "parting": ["Mo–Br 2.56 Å, order 0.70"], "forming": ["Mo–Si 2.41 Å, order 0.94", "Si–Br 2.39 Å, order 0.71"], "charge_on_the_first_reactants_atoms_e": -0.01, "spin_on_them": 1.92}, {"what": "the reactants' complex", "enthalpy_over_the_free_reactants_at_298_K_kJ_mol": {"ωB97M-V": -23.2, "PW6B95-D3(BJ)": -24.7, "PBE0-D3(BJ)": -23.3, "r²SCAN-D4": -24.0, "range": "1.5 kJ/mol, 6% of their mean size", "signs": "agree"}, "entropy_at_298_K_J_mol_K": -146.8, "parting": ["Mo–Br 2.43 Å, order 0.91"], "forming": ["Mo–Si 3.43 Å, order 0.05", "Si–Br 2.78 Å, order 0.34"], "other_bonds_between_the_two": ["Mo–F 2.30 Å, order 0.20"], "charge_on_the_first_reactants_atoms_e": 0.05, "spin_on_them": 1.96}]}], "rates": {"°C": [100, 200, 300, 400], "log10_rate_constant_cm3_per_molecule_and_s": {"ωB97M-V": [-9.5, -9.5, -9.6, -9.9], "PW6B95-D3(BJ)": [-9.5, -9.5, -9.5, -9.5], "PBE0-D3(BJ)": [-9.5, -9.5, -9.4, -9.4], "r²SCAN-D4": [-9.5, -9.5, -9.4, -9.4], "range": [0.0, 0.0, 0.2, 0.5]}, "ωB97M-V_log10_chance_per_collision": [0.0, 0.0, -0.1, -0.5], "ωB97M-V_limited_at_300_°C_by": "the reactants' meeting, so this is only a ceiling, and the need to line up can make the real rate far lower", "ωB97M-V_tunnelling_factor_at_the_highest_saddle": [1.0, 1.0, 1.0, 1.0]}, "doubts": ["A single product has to lose its energy in collisions, so at a reactor's low pressure the rate can be far lower, or the product may fall apart in another way.", "Some of these results are doubtful; see the notes after them."], "notes_on_the_results": {"doubts": ["DFT didn't confirm the potential's lowest saddle for a stage of the triplet path, so the one given is from its next, which was up to 39 kJ/mol higher.", "Its highest saddle lies below the free reactants in electronic energy, where transition-state theory overstates the rate."]}, "run_times": ["search over shapes, conformers and spins, with the learned potential OrbMol-v2, 3 runs (3 to 8 atoms): 10 to 42 s each on 4 vCPUs (AMD EPYC, Intel Xeon).", "ωB97X-D3(BJ) relaxations and vibrations, and single points in four functionals, in PySCF, 2 runs (5 to 8 atoms): 6,673 to 16,434 s each on 16 vCPUs (AMD EPYC, Intel Xeon).", "ωB97X-D3(BJ) relaxations and vibrations, and single points in four functionals, in PySCF (3 atoms): 40 s on 4 vCPUs (AMD EPYC).", "search for a reaction's path, with the learned potential OrbMol-v2, 2 runs (8 atoms): 69 to 244 s each on 16 vCPUs (AMD EPYC, Intel Xeon).", "ωB97X-D3(BJ) single points along a path, in PySCF (8 atoms): 1,375 s on 16 vCPUs (AMD EPYC).", "ωB97X-D3(BJ) saddle search and vibrations, and single points in four functionals, in PySCF (8 atoms): 21,045 s on 16 vCPUs (AMD EPYC).", "ωB97X-D3(BJ) relaxation of a complex, its vibrations, and single points in four functionals, in PySCF, 2 runs (8 atoms): 2,014 to 2,169 s each on 16 vCPUs (AMD EPYC)."]}